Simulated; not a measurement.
{"series": "On BaF₂(111), one Ba atom takes one PMe₃ after another", "what_changes": "their number", "about": "These values are gathered from the members' own records, and the series may have further members that aren't given here. A pair of members is compared in the methods that have both. The methods disagree on it if two put it in opposite orders, each by more than any stated margin, and it's otherwise too close to tell if one is within that margin. Signs are counted likewise. A percentage is null where the mean size is within the margin. Agreement between methods doesn't show that they're right.", "quantities": [{"quantity": "the energy of the whole removal from this site, in eV", "methods_and_checks": ["A model of a step in thermal atomic layer etching. Materials and reagents are varied systematically, so this pair needn't be a known or workable etch. Each value is the energy of its equation's right side less the left, so a large positive one is a very unfavourable step. What isn't in square brackets is a gas. Each gas is the one written molecule, though some would condense or form dimers, as those of Al and Ga do strongly. Plane-wave PAW DFT, with no zero-point terms. Learned potentials proposed the structures, r²SCAN+rVV10 converged them, and any other method is a single point on those. RPBE has no dispersion term, so can put a state that dispersion binds, as it does a large adsorbed molecule, far too high. This sort of step hasn't been checked against measurements on surfaces. With two or more ligands on the atom, one search alone can miss a far lower form. "], "members": [{"member": "1", "note": "[surface] + PMe₃ → [vacancy] + BaF₂(PMe₃).", "r²SCAN+rVV10": 5.34, "HSE06-D3(BJ)": 5.24, "rev-vdW-DF2": 4.92, "RPBE": 3.96, "ωB97M-V": 5.58}, {"member": "2", "note": "[surface] + 2 PMe₃ → [vacancy] + BaF₂(PMe₃)₂.", "r²SCAN+rVV10": 4.78, "HSE06-D3(BJ)": 4.64, "rev-vdW-DF2": 4.43, "RPBE": 3.76, "ωB97M-V": 5.0}], "agreement": {"margin": 0.03, "all methods but RPBE": {"on_each_member's_sign": {"agree": 2, "disagree": 0}, "on_each_pair's_order": {"agree": 1, "disagree": 0}}, "all methods": {"on_each_member's_sign": {"agree": 2, "disagree": 0}, "on_each_pair's_order": {"agree": 1, "disagree": 0}}, "HSE06-D3(BJ) against r²SCAN+rVV10": {"on_each_member's_sign": {"agree": 2, "disagree": 0}, "on_each_pair's_order": {"agree": 1, "disagree": 0}, "mean_difference": -0.12, "mean_absolute_difference_as_percent_of_the_mean_size": 2.4, "mean_absolute_difference_in_changes_between_members_as_percent_of_their_mean_size": 7.1}, "rev-vdW-DF2 against r²SCAN+rVV10": {"on_each_member's_sign": {"agree": 2, "disagree": 0}, "on_each_pair's_order": {"agree": 1, "disagree": 0}, "mean_difference": -0.385, "mean_absolute_difference_as_percent_of_the_mean_size": 7.6, "mean_absolute_difference_in_changes_between_members_as_percent_of_their_mean_size": 12.5}, "ωB97M-V against r²SCAN+rVV10": {"on_each_member's_sign": {"agree": 2, "disagree": 0}, "on_each_pair's_order": {"agree": 1, "disagree": 0}, "mean_difference": 0.23, "mean_absolute_difference_as_percent_of_the_mean_size": 4.5, "mean_absolute_difference_in_changes_between_members_as_percent_of_their_mean_size": 3.6}, "RPBE against r²SCAN+rVV10": {"on_each_member's_sign": {"agree": 2, "disagree": 0}, "on_each_pair's_order": {"agree": 1, "disagree": 0}, "mean_difference": -1.2, "mean_absolute_difference_as_percent_of_the_mean_size": 23.7, "mean_absolute_difference_in_changes_between_members_as_percent_of_their_mean_size": 64.3}}}, {"quantity": "the energy of the whole removal from the bulk crystal, in eV", "methods_and_checks": ["A model of a step in thermal atomic layer etching. Materials and reagents are varied systematically, so this pair needn't be a known or workable etch. Each value is the energy of its equation's right side less the left, so a large positive one is a very unfavourable step. What isn't in square brackets is a gas. Each gas is the one written molecule, though some would condense or form dimers, as those of Al and Ga do strongly. Plane-wave PAW DFT, with no zero-point terms. Learned potentials proposed the structures, r²SCAN+rVV10 converged them, and any other method is a single point on those. RPBE has no dispersion term, so can put a state that dispersion binds, as it does a large adsorbed molecule, far too high. This sort of step hasn't been checked against measurements on surfaces. With two or more ligands on the atom, one search alone can miss a far lower form. "], "members": [{"member": "1", "note": "[Ba's share of the crystal] + PMe₃ → BaF₂(PMe₃).", "r²SCAN+rVV10": 3.4, "HSE06-D3(BJ)": 3.39, "rev-vdW-DF2": 3.11, "RPBE": 2.45, "ωB97M-V": 3.54}, {"member": "2", "note": "[Ba's share of the crystal] + 2 PMe₃ → BaF₂(PMe₃)₂.", "r²SCAN+rVV10": 2.83, "HSE06-D3(BJ)": 2.79, "rev-vdW-DF2": 2.62, "RPBE": 2.25, "ωB97M-V": 2.96}], "agreement": {"margin": 0.03, "all methods but RPBE": {"on_each_member's_sign": {"agree": 2, "disagree": 0}, "on_each_pair's_order": {"agree": 1, "disagree": 0}}, "all methods": {"on_each_member's_sign": {"agree": 2, "disagree": 0}, "on_each_pair's_order": {"agree": 1, "disagree": 0}}, "HSE06-D3(BJ) against r²SCAN+rVV10": {"on_each_member's_sign": {"agree": 2, "disagree": 0}, "on_each_pair's_order": {"agree": 1, "disagree": 0}, "mean_difference": -0.025, "mean_absolute_difference_as_percent_of_the_mean_size": 0.8, "mean_absolute_difference_in_changes_between_members_as_percent_of_their_mean_size": 5.3}, "rev-vdW-DF2 against r²SCAN+rVV10": {"on_each_member's_sign": {"agree": 2, "disagree": 0}, "on_each_pair's_order": {"agree": 1, "disagree": 0}, "mean_difference": -0.25, "mean_absolute_difference_as_percent_of_the_mean_size": 8.0, "mean_absolute_difference_in_changes_between_members_as_percent_of_their_mean_size": 14.0}, "ωB97M-V against r²SCAN+rVV10": {"on_each_member's_sign": {"agree": 2, "disagree": 0}, "on_each_pair's_order": {"agree": 1, "disagree": 0}, "mean_difference": 0.135, "mean_absolute_difference_as_percent_of_the_mean_size": 4.3, "mean_absolute_difference_in_changes_between_members_as_percent_of_their_mean_size": 1.8}, "RPBE against r²SCAN+rVV10": {"on_each_member's_sign": {"agree": 2, "disagree": 0}, "on_each_pair's_order": {"agree": 1, "disagree": 0}, "mean_difference": -0.765, "mean_absolute_difference_as_percent_of_the_mean_size": 24.6, "mean_absolute_difference_in_changes_between_members_as_percent_of_their_mean_size": 64.9}}}]}